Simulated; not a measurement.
{"formula": "Hf4Pt3Au", "space_group": "Pm", "property": "orbital make-up of the electronic states", "method": {"name": "r²SCAN, with Löwdin's projections of the states", "program": "our DFT code", "known_error": "In our tests on 61 crystals, our DFT code and VASP agreed within 0.05 eV on a centre and 1 point on a share nine times in ten, but another choice of orbitals often changes a share by 10 to 60% of itself, and typically moves a centre by 0.1 eV, or by 0.3 for an early metal's d and 0.7 for a metal's p."}, "notes": ["Our DFT code projects the states on free atoms' orbitals, made orthogonal by Löwdin's method, and our own script averages over energy, so counts and shares are approximate.", "A shell's centre is the mean energy of the middle 80% of its filled states, over all its element's atoms, and its marks are the means around their 10% and 90% points. Its count includes its share of the bonds, so a formally empty shell has one too.", "Energies are from the Fermi level, and states are counted down to −12 eV, or −17 for Hf 5d. A shell may have gaps between its marks, so its centre is a mean and needn't be a level. Weight in a distant band can pull a mark far out, and the centre too.", "Densities of states are of both spins, and are converged to about 5%, except beside narrow peaks and in dips. Those at the Fermi level are averaged over about 0.1 eV, so beside a steep edge they take in its tail.", "The rest of the states lies in shells that aren't named, such as most elements' outer s, or in no orbital, as between the atoms. Most metals' empty p shells aren't projected on, so their neighbours' counts and shares take in part of that weight.", "These states are calculated without spin–orbit coupling, which would split Au 5d, Hf 5d and Pt 5d."], "values": {"filled_shells": {"Hf 5d": {"electrons_per_atom": 3.0, "centre_eV": -2.91, "lower_mark_eV": -6.1, "upper_mark_eV": -0.4}, "Pt 5d": {"electrons_per_atom": 8.8, "centre_eV": -4.23, "lower_mark_eV": -5.8, "upper_mark_eV": -2.8}, "Au 5d": {"electrons_per_atom": 9.4, "centre_eV": -5.88, "lower_mark_eV": -6.6, "upper_mark_eV": -3.9}}, "states_at_the_fermi_level_per_eV_per_atom": 0.5, "mean_states_per_eV_per_atom_in_ranges_from_the_fermi_level": {"−1.5 to 0 eV": 0.56, "−0.3 to 0 eV": 0.63, "0 to 0.3 eV": 0.57, "0 to 1.5 eV": 0.68}, "shares_at_the_fermi_level_percent": {"Hf 5d": 61, "Pt 5d": 9, "Au 5d": 2, "the rest": 29}, "states_at_the_fermi_level_per_eV_per_atom_of_its_element": {"Hf 5d": 0.61, "Pt 5d": 0.11, "Au 5d": 0.067}}, "structure": {"cell": {"a": 5.467, "b": 4.36, "c": 6.361, "beta": 89.91}, "sites": [["Hf", "1a", 0, 0, 0], ["Hf", "1a", 0.2304, 0, 0.5175], ["Hf", "1b", 0.5138, 0.5, 0.1551], ["Hf", "1b", 0.7135, 0.5, 0.6594], ["Pt", "1a", 0.5239, 0, 0.8813], ["Pt", "1a", 0.7053, 0, 0.3772], ["Pt", "1b", 0.1976, 0.5, 0.7904], ["Au", "1b", 0.0281, 0.5, 0.2895]], "relaxed_in": "r²SCAN", "starting_structure": "a guess, made by putting other elements into another crystal's structure, and relaxing or resizing it with learned potentials"}, "ground_state": {"method": "r²SCAN", "program": "our DFT code", "energy_above_hull_meV_per_atom": 26, "magnetic_order": "none"}, "notes_on_the_results": {"notes": ["Within 1.5 eV of the Fermi level the density of states, per eV and atom and averaged over about 0.1 eV, is highest (1.25) at the upper end of that range. Within 1.5 eV of the Fermi level it is lowest (0.39) at +0.80 eV."]}, "run_times": {"this_property": ["Our DFT code, r²SCAN single point with density of states (8 atoms, 336 k-points, 1,980-point k-mesh for the density of states): 98 s on 16 vCPUs (AMD EPYC)."]}}